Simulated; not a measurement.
{"formula": "FrHS2O6F2", "space_group": "C2/c", "property": "effective masses", "method": {"name": "r²SCAN without spin–orbit coupling or phonons, as the bare bands' conductivity masses, averaged over each edge's carriers at 300 K", "program": "The DFT code and BoltzTraP2 26.3.1"}, "notes": ["A carrier's mass is the harmonic mean over directions.", "The distance to the next band is the least at one k-point, among the states within 0.1 eV of the edge.", "Spin–orbit coupling on its heavy atoms can change the masses markedly.", "Values are capped at 50 mₑ. A heavier mass is only rough, and the interpolation's noise can make it far too light.", "The remaining notes are on the crystal's structure and ground state.", "Nearly all the compounds of Fr from which the hull is built are copies of like elements' compounds, so a missing competing phase is likelier than usual.", "The gap in r²SCAN is typically 20 to 30% too narrow, by our tests."], "caution": "Some of these results are doubtful; see the notes after them.", "structure": {"cell": {"a": 13.908, "b": 7.782, "c": 9.627, "beta": 129.74}, "sites": [["Fr", "4e", 0, 0.1163, 0.25], ["H", "4c", 0.25, 0.25, 0], ["S", "8f", 0.1719, 0.3477, 0.7211], ["O", "8f", 0.0781, 0.2177, 0.6483], ["O", "8f", 0.2197, 0.3847, 0.6301], ["O", "8f", 0.227, 0.1649, 0.0797], ["F", "8f", 0.1043, 0.4803, 0.2053]], "relaxed_in": "r²SCAN", "starting_structure": "a guess, made by putting other elements into another crystal's structure, with its cell estimated from like compounds, by learned potentials and a fit to DFT's volumes"}, "values": {"electron_mass_mₑ": 0.53, "electron_masses_by_direction_mₑ": {"along b": 0.51, "at 8° from [10−1]": 0.54, "at 18° from [101]": 0.55}, "electron_density_of_states_mass_mₑ": 0.53, "effective_density_of_conduction_states_at_300_K_per_cm3": 9.6e+18, "conduction_bottom_at": "Γ", "distance_to_the_next_conduction_band_eV": 1.54, "hole_mass_mₑ": 13, "hole_masses_by_direction_mₑ": {"along c": 6.3, "normal to the bc plane": 15, "along b": "over 50"}, "hole_density_of_states_mass_mₑ": 14, "effective_density_of_valence_states_at_300_K_per_cm3": 1.3e+21, "valence_top_at": "Γ", "distance_to_the_next_valence_band_eV": 0.0}, "ground_state": {"method": "r²SCAN", "program": "dft", "energy_above_hull_meV_per_atom": 0, "magnetic_order": "none"}, "notes_on_the_results": {"notes": ["Holes, whose edge lies at Γ: 6.29 mₑ along c, 14.8 normal to the bc plane and 270 along b, with a harmonic mean of 13.0. Their density-of-states mass, with all bands and valleys, is 14.2 mₑ. At the edge's own wavevector, the next band lies 0.08 eV lower. Among the states within 0.1 eV of the edge, that vertical distance falls to zero."], "on_the_method": {"known_error": "We have no test on bands as narrow as its holes', whose masses depend strongly on the functional, and whose real carriers often hop as small polarons, while in our tests the electrons' masses of 12 semiconductors were 8% off HSE06's."}}, "run_times": {"this_property": ["r²SCAN single point with band energies, 5 runs (24 atoms, 3×3×3 k-mesh): from 20 s (bands at 46 k-points) to 71 s (bands at 320 k-points) on 16 vCPUs, summing to 3.8 min.", "r²SCAN single point with band energies (24 atoms, 3×3×3 k-mesh, bands at 1 k-point): 21 s on 4 vCPUs (Intel Xeon).", "BoltzTraP2, band interpolation and Boltzmann transport (24 atoms, 5 bands, 421 irreducible k-points): 6 s on 4 vCPUs (AMD EPYC).", "Together these used 63 vCPU-minutes."]}}